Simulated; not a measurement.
{"material": "I4/mmm CaO₂(001) on P2₁/m PbTi₃O₇(001)", "family": "junctions of semiconductors and insulators", "design": {"substrate": "PbTi3O7", "film": "CaO2", "fit": 1}, "method": "One abrupt interface between two stoichiometric slabs in vacuum, at 0 K, with the film strained to the substrate. Indices are on the axes of each space group's standard setting. Each crystal was relaxed beforehand in r²SCAN+rVV10 in VASP. The learned potential PET-MAD ranked its faces and endings, and with D3 chose the arrangement, and but for magnetic metals and some other magnets set the film's thinning and inner displacements and each slab's far face, which DFT holds as they are. r²SCAN+rVV10 in our DFT code (PAW, 480 eV, dipole correction) relaxed up to 6 Å on each side of the interface, and the same atoms of each slab alone, for up to three pairs of endings. The values are those of the pair with the highest work of separation less the cost of its two cuts, which is the potential's less what the bare slabs gain in DFT. Band edges are those of the unstrained bulk crystals in HSE06, plus any spin–orbit shift from r²SCAN in VASP, lined up by the atoms' potentials in each slab's middle, and followed to the interface along any field there.", "check_against_measurements": {"summary": "The valence offsets were compared with published measurements on 103 pairs, whatever face was measured, and the conduction offsets on 40, many of them derived from measured gaps. They were 0.91 and 0.93 eV off (root mean square). Half of the valence offsets were within 0.38 eV, but 19 missed by over 1 eV, and the worst by 3.9 eV. Sorted afterwards, those with a face that is said to be made neutral by a partly filled plane, or with a warning of a field, did no better than predicting no change, and those with a gap of over 6 eV were about 1.2 eV off. The work and the dipole are unchecked. About a fifth of the library was added after this comparison: most of its magnets, ordered alloys and semimetals, every crystal of over 24 atoms, and those with Pr, Nd or a noble gas.", "properties": {"valence offset": {"bar": "missed, with a mean error in a change of 0.92 eV, against a bar of 0.35 and 1.76 for predicting no change", "least_change_taken_as_resolved": "0.95 eV"}, "conduction offset": {"bar": "missed, with a mean error in a change of 0.70 eV, against a bar of 0.35 and 1.42 for predicting no change", "least_change_taken_as_resolved": "0.95 eV"}}}, "known_limit": "Our DFT code often warns that a k-mesh, which is shifted off Γ, lacks the crystal's symmetry. For 107 bulk crystals with that warning, the HSE06 gaps were within 0.1 eV of VASP's. Its effect on the slabs is untested.", "warnings": ["Nothing tests how far the two crystals would react in time, or whether this interface could be grown. Other faces, endings or oxygen contents can give very different values."], "substrate": {"formula": "PbTi3O7", "space_group": "P2_1/m", "lattice_lengths_A": [6.585, 3.808, 10.722], "face": "(001)", "cells_in_the_ending": 1, "outer_planes_before_relaxing": "O, TiO at 0.8 Å, O at 1.0 Å, Ti at 1.6 Å", "on_the_relaxed_bare_face": "each element's outermost atom lies at a depth of 0.0 Å for O, 0.7 Å for Ti and 5.8 Å for Pb", "hse06_gap_eV": 3.29, "r2scan_rvv10_gap_without_spin_orbit_coupling_eV": 2.32, "spin_orbit_coupling_included": true, "bare_ionisation_energy_eV": 7.18, "bare_electron_affinity_eV": 3.9}, "film": {"formula": "CaO2", "space_group": "I4/mmm", "lattice_lengths_A": [3.273, 3.273, 6.634], "face": "(001)", "cells_in_the_ending": 1, "outer_planes_before_relaxing": "O, Ca at 0.8 Å, O at 1.5 Å", "on_the_relaxed_bare_face": "each element's outermost atom lies at a depth of 0.0 Å for O and 0.8 Å for Ca", "note": "The lattice lengths are the unstrained crystal's, and the bare levels the strained film's.", "hse06_gap_eV": 5.11, "r2scan_rvv10_gap_without_spin_orbit_coupling_eV": 3.51, "spin_orbit_coupling_included": false, "bare_ionisation_energy_eV": 6.61, "bare_electron_affinity_eV": 1.5}, "fit": "7 cells of CaO₂(001) on 3 of PbTi₃O₇(001), with [120] along [1-10], in 75.2 Å² and 258 atoms; the film is strained by +4.3% and −3.9% in the plane and +0.4% along its normal", "values": {"valence_offset_eV": -0.3, "conduction_offset_eV": 1.52, "work_of_separation_J_per_m2": 0.91, "shortest_distance_across_A": 1.93, "interface_dipole_eV": -0.88, "alignment": "straddling (type I), with the lower conduction edge in PbTi₃O₇ and the higher valence edge in PbTi₃O₇"}, "standard_errors": {}, "definitions": {"valence_offset_eV": "The film's valence edge less the substrate's.", "conduction_offset_eV": "The film's conduction edge less the substrate's.", "work_of_separation_J_per_m2": "The energy to part the interface into two relaxed slabs, with the film still strained.", "shortest_distance_across_A": "The shortest distance between an atom of the substrate and one of the film.", "interface_dipole_eV": "How far joining raises the film's levels against the substrate's, from where a common vacuum level puts them."}, "search": ["the learned potential PET-MAD, with D3's dispersion, relaxed 32 placings of 2 pairs of endings, and has a work of separation of 0.92 J/m² for this one", "PbTi₃O₇ ends, before relaxing and in one cell of its face, in O, TiO at 0.8 Å, O at 1.0 Å, Ti at 1.6 Å", "CaO₂ ends, before relaxing and in one cell of its face, in O, Ca at 0.8 Å, O at 1.5 Å"], "other_endings": ["in the same DFT with PbTi₃O₇ ending in PbO, TiO at 0.9 Å, O at 1.3 Å, O₂ at 2.5 Å, which ranks 0.35 J/m² behind: valence offset +0.05 eV, conduction offset +1.87 eV, dipole +0.57 eV and work of separation 0.55 J/m², with a bare ionisation energy of 6.08 eV for PbTi₃O₇ and Ca–O nearest across (its joined cell's furthest atom, of O, moved 1.15 Å)"], "bonding": "shortest distance across 1.93 Å (O–Ti, the film's atom first); contacts within 1.17 times their covalent radii and 0.7 Å of both atoms' shortest: O–Ti 4.0 per nm² at 1.93–2.31 Å, Ca–O 8.0 per nm² at 2.25–2.70 Å", "structure": {"cell_A": [[3.808, 6.585, 0.0], [-7.616, 6.585, 0.0], [0.0, 0.0, 53.76]], "symbols": "O Pb Ti O O O O Ti Pb O O Ti O O Ti O O Ti O O Ti O O Pb Ti O O O O Ti Pb O O Ti O O Ti O O Ti O O Ti O O Pb Ti O O O O Ti Pb O O Ti O O Ti O O Ti O O Ti O O Pb Ti O O O O Ti Pb O O Ti O O Ti O O Ti O O Ti O O Pb Ti O O O O Ti Pb O O Ti O O Ti O O Ti O O Ti O O Pb Ti O O O O Ti Pb O O Ti O O Ti O O Ti O O Ti O O Ca O O Ca O O Ca O O Ca O O Ca O O Ca O O Ca O O Ca O O Ca O O Ca O O Ca O O Ca O O Ca O O Ca O O Ca O O Ca O O Ca O O Ca O O Ca O O Ca O O Ca O O Ca O O Ca O O Ca O O Ca O O Ca O O Ca O O Ca O O Ca O O Ca O O Ca O O Ca O O Ca O O Ca O O Ca O O Ca O O Ca O O Ca O O Ca O O Ca O O Ca O O Ca O", "substrate_atoms": 132, "positions_from_the_learned_potential_A": [[-0.95, 7.76, 6.81], [-2.86, 9.25, 7.06], [-4.76, 6.39, 8.02], [-6.67, 6.57, 8.31], [-4.76, 4.56, 7.97], [-2.86, 9.1, 9.37], [-0.96, 7.14, 9.83], [-2.86, 7.36, 10.1], [-0.95, 10.41, 10.22], [-2.86, 12.06, 10.82], [-2.86, 7.72, 11.99], [-2.86, 12.31, 12.62], [-2.86, 10.39, 12.9], [-4.76, 5.81, 13.02], [-2.86, 8.76, 13.58], [-0.95, 8.5, 14.05], [-2.86, 6.68, 14.49], [-4.76, 6.42, 14.96], [-2.86, 9.37, 15.52], [-4.76, 4.78, 15.64], [-0.95, 9.45, 15.92], [-0.95, 7.48, 16.55], [-0.95, 9.74, 17.72], [-2.86, 11.46, 17.97], [-0.95, 7.86, 18.5], [-2.86, 8.07, 18.79], [-4.76, 6.07, 18.99], [-2.86, 10.63, 20.16], [-0.95, 8.64, 20.36], [-2.86, 8.84, 20.65], [-4.76, 5.24, 21.18], [-2.86, 6.97, 21.43], [-2.83, 9.23, 22.62], [-2.85, 7.24, 23.23], [-2.82, 11.9, 23.55], [-0.96, 7.26, 23.64], [-2.81, 10.27, 24.22], [-0.94, 10.06, 24.7], [-2.86, 8.15, 25.11], [-0.95, 7.79, 25.62], [-2.84, 10.85, 26.24], [-4.69, 6.3, 26.35], [-4.71, 4.15, 26.62], [-1.03, 8.97, 27.11], [-4.76, 7.76, 6.81], [0.95, 2.67, 7.06], [2.85, 6.39, 8.02], [0.95, 6.57, 8.31], [-4.76, 11.15, 7.97], [0.95, 2.52, 9.37], [-4.76, 7.14, 9.83], [-6.67, 7.36, 10.1], [-4.76, 10.41, 10.22], [0.95, 5.47, 10.82], [-6.67, 7.72, 11.99], [0.95, 5.73, 12.62], [0.95, 3.81, 12.9], [2.86, 5.81, 13.02], [0.95, 2.18, 13.58], [-4.76, 8.5, 14.05], [-6.66, 6.68, 14.49], [2.86, 6.42, 14.96], [0.95, 2.79, 15.52], [-4.76, 11.37, 15.64], [-4.76, 9.45, 15.92], [-4.76, 7.48, 16.55], [-4.76, 9.74, 17.72], [0.95, 4.88, 17.97], [-4.76, 7.86, 18.5], [-6.66, 8.07, 18.79], [2.86, 6.07, 18.99], [0.95, 4.05, 20.16], [-4.76, 8.64, 20.36], [0.95, 2.26, 20.65], [2.86, 5.24, 21.18], [-6.66, 6.97, 21.43], [0.98, 2.63, 22.58], [-6.65, 7.22, 23.22], [0.97, 5.32, 23.46], [-4.75, 7.31, 23.61], [0.96, 3.71, 24.15], [-4.72, 10.1, 24.67], [-6.66, 8.15, 25.03], [-4.79, 7.86, 25.54], [0.99, 4.29, 26.05], [2.89, 6.25, 26.36], [-4.73, 10.84, 26.52], [-4.84, 9.04, 27.08], [-0.95, 1.17, 6.81], [-2.86, 2.67, 7.06], [-0.96, 6.39, 8.02], [-2.86, 6.57, 8.31], [-0.95, 4.56, 7.97], [-2.86, 2.52, 9.37], [2.85, 7.14, 9.83], [0.95, 7.36, 10.1], [-0.95, 3.82, 10.22], [-2.86, 5.47, 10.82], [0.95, 7.72, 11.99], [-2.86, 5.73, 12.62], [-2.86, 3.81, 12.9], [-0.95, 5.81, 13.02], [0.95, 8.76, 13.58], [-0.95, 1.92, 14.05], [0.95, 6.68, 14.49], [-0.95, 6.42, 14.96], [-2.86, 2.79, 15.52], [-0.95, 4.78, 15.64], [-0.95, 2.87, 15.92], [-0.95, 0.89, 16.55], [-0.95, 3.15, 17.72], [-2.86, 4.88, 17.97], [-0.95, 1.28, 18.5], [0.95, 8.07, 18.79], [-0.95, 6.07, 18.99], [-2.86, 4.05, 20.16], [-0.95, 2.05, 20.36], [0.95, 8.84, 20.65], [-0.95, 5.24, 21.18], [0.95, 6.97, 21.43], [-2.88, 2.64, 22.61], [0.93, 7.24, 23.22], [-2.89, 5.32, 23.53], [2.85, 7.28, 23.56], [-2.86, 3.7, 24.21], [-0.94, 3.53, 24.58], [0.94, 8.11, 25.09], [-0.96, 1.2, 25.5], [-2.84, 4.2, 26.18], [-0.97, 6.19, 26.35], [-0.87, 4.23, 26.47], [-0.91, 2.37, 26.89], [-2.29, 3.93, 46.95], [-1.74, 6.3, 46.13], [-2.28, 3.97, 45.44], [-1.75, 6.3, 43.58], [-2.29, 3.95, 42.82], [-1.74, 6.32, 42.09], [-2.29, 3.96, 40.26], [-1.74, 6.32, 39.51], [-2.29, 3.96, 38.76], [-1.74, 6.31, 36.93], [-2.29, 3.96, 36.18], [-1.74, 6.32, 35.43], [-2.29, 3.96, 33.61], [-1.79, 6.18, 32.79], [-2.35, 3.62, 32.15], [-1.52, 6.02, 30.46], [-2.29, 3.92, 29.76], [-1.88, 6.33, 29.06], [-3.92, 6.75, 46.95], [-3.37, 9.12, 46.13], [-3.91, 6.79, 45.44], [-3.38, 9.12, 43.58], [-3.92, 6.77, 42.82], [-3.37, 9.14, 42.09], [-3.92, 6.79, 40.26], [-3.37, 9.14, 39.51], [-3.92, 6.79, 38.76], [-3.37, 9.14, 36.93], [-3.92, 6.79, 36.18], [-3.37, 9.14, 35.43], [-3.92, 6.79, 33.61], [-3.44, 8.91, 32.76], [-4.03, 6.41, 32.16], [-3.55, 8.38, 30.39], [-3.85, 7.08, 28.38], [-3.27, 9.28, 29.22], [-1.2, 8.63, 46.95], [-4.46, 4.42, 46.13], [-1.19, 8.67, 45.44], [-4.47, 4.42, 43.58], [-1.2, 8.66, 42.82], [-4.46, 4.43, 42.09], [-1.2, 8.67, 40.26], [-4.46, 4.43, 39.51], [-1.2, 8.67, 38.76], [-4.46, 4.43, 36.93], [-1.2, 8.67, 36.18], [-4.46, 4.43, 35.43], [-1.2, 8.67, 33.61], [-4.49, 4.31, 33.06], [-1.22, 8.41, 32.13], [-4.53, 4.11, 29.84], [-1.26, 8.42, 29.75], [-4.51, 4.74, 28.51], [-5.55, 9.58, 46.95], [2.61, 5.36, 46.13], [-5.55, 9.61, 45.44], [2.6, 5.36, 43.58], [-5.55, 9.6, 42.82], [2.61, 5.37, 42.09], [-5.55, 9.61, 40.26], [2.61, 5.37, 39.51], [-5.55, 9.61, 38.76], [2.61, 5.37, 36.93], [-5.55, 9.61, 36.18], [2.61, 5.37, 35.43], [-5.55, 9.61, 33.61], [2.59, 5.24, 32.99], [-5.71, 9.33, 32.14], [2.53, 4.85, 30.01], [-5.55, 9.25, 29.69], [2.68, 5.2, 28.55], [-2.83, 11.46, 46.95], [-6.09, 7.24, 46.13], [-2.83, 11.49, 45.44], [-6.1, 7.24, 43.58], [-2.83, 11.48, 42.82], [-6.09, 7.26, 42.09], [-2.83, 11.49, 40.26], [-6.09, 7.26, 39.51], [-2.83, 11.49, 38.76], [-6.09, 7.26, 36.93], [-2.83, 11.49, 36.18], [-6.09, 7.26, 35.43], [-2.83, 11.49, 33.61], [-6.15, 7.11, 32.77], [-2.9, 11.13, 32.14], [-6.68, 7.26, 30.28], [-2.82, 11.58, 29.74], [-6.09, 7.11, 28.91], [0.43, 5.81, 46.95], [0.98, 8.18, 46.13], [0.44, 5.85, 45.44], [0.97, 8.18, 43.58], [0.43, 5.83, 42.82], [0.98, 8.2, 42.09], [0.43, 5.84, 40.26], [0.98, 8.2, 39.51], [0.43, 5.84, 38.76], [0.98, 8.2, 36.93], [0.43, 5.84, 36.18], [0.98, 8.2, 35.43], [0.43, 5.84, 33.61], [0.97, 8.03, 32.83], [0.4, 5.46, 32.15], [1.33, 8.03, 30.29], [0.55, 5.89, 29.63], [0.83, 8.14, 28.88], [-0.66, 1.11, 46.95], [-0.11, 3.48, 46.13], [-0.65, 1.14, 45.44], [-0.12, 3.48, 43.58], [-0.66, 1.13, 42.82], [-0.11, 3.49, 42.09], [-0.65, 1.14, 40.26], [-0.11, 3.49, 39.51], [-0.65, 1.14, 38.76], [-0.11, 3.49, 36.93], [-0.65, 1.14, 36.18], [-0.11, 3.49, 35.43], [-0.65, 1.14, 33.61], [-0.14, 3.36, 33.08], [-0.74, 0.78, 32.16], [-0.12, 3.27, 29.31], [-0.74, 1.02, 28.67], [-0.48, 4.31, 28.36]], "relaxed_positions_A": [[-0.95, 7.76, 6.81], [-2.86, 9.25, 7.06], [-4.76, 6.39, 8.02], [-6.67, 6.57, 8.31], [-4.76, 4.56, 7.97], [-2.86, 9.1, 9.37], [-0.96, 7.14, 9.83], [-2.86, 7.36, 10.1], [-0.95, 10.41, 10.22], [-2.86, 12.06, 10.82], [-2.86, 7.72, 11.99], [-2.86, 12.31, 12.62], [-2.86, 10.39, 12.9], [-4.76, 5.81, 13.02], [-2.86, 8.76, 13.58], [-0.95, 8.5, 14.05], [-2.86, 6.68, 14.49], [-4.76, 6.42, 14.96], [-2.86, 9.37, 15.52], [-4.76, 4.78, 15.64], [-0.95, 9.45, 15.92], [-0.95, 7.48, 16.55], [-0.95, 9.74, 17.72], [-2.86, 11.46, 17.97], [-0.95, 7.86, 18.5], [-2.86, 8.07, 18.79], [-4.76, 6.07, 18.99], [-2.86, 10.63, 20.16], [-0.95, 8.64, 20.36], [-2.86, 8.84, 20.65], [-4.76, 5.24, 21.18], [-2.86, 6.97, 21.43], [-2.84, 9.23, 22.63], [-2.85, 7.25, 23.24], [-2.82, 11.9, 23.54], [-0.96, 7.27, 23.66], [-2.81, 10.28, 24.22], [-0.94, 10.05, 24.71], [-2.86, 8.16, 25.12], [-0.95, 7.8, 25.64], [-2.84, 10.85, 26.22], [-4.7, 6.3, 26.37], [-4.72, 4.16, 26.61], [-1.03, 8.98, 27.12], [-4.76, 7.76, 6.81], [0.95, 2.67, 7.06], [2.85, 6.39, 8.02], [0.95, 6.57, 8.31], [-4.76, 11.15, 7.97], [0.95, 2.52, 9.37], [-4.76, 7.14, 9.83], [-6.67, 7.36, 10.1], [-4.76, 10.41, 10.22], [0.95, 5.47, 10.82], [-6.67, 7.72, 11.99], [0.95, 5.73, 12.62], [0.95, 3.81, 12.9], [2.86, 5.81, 13.02], [0.95, 2.18, 13.58], [-4.76, 8.5, 14.05], [-6.66, 6.68, 14.49], [2.86, 6.42, 14.96], [0.95, 2.79, 15.52], [-4.76, 11.37, 15.64], [-4.76, 9.45, 15.92], [-4.76, 7.48, 16.55], [-4.76, 9.74, 17.72], [0.95, 4.88, 17.97], [-4.76, 7.86, 18.5], [-6.66, 8.07, 18.79], [2.86, 6.07, 18.99], [0.95, 4.05, 20.16], [-4.76, 8.64, 20.36], [0.95, 2.26, 20.65], [2.86, 5.24, 21.18], [-6.66, 6.97, 21.43], [0.98, 2.63, 22.59], [-6.66, 7.23, 23.22], [0.97, 5.32, 23.47], [-4.75, 7.31, 23.63], [0.96, 3.71, 24.16], [-4.72, 10.1, 24.67], [-6.66, 8.15, 25.05], [-4.79, 7.86, 25.56], [0.99, 4.29, 26.06], [2.89, 6.25, 26.39], [-4.73, 10.84, 26.51], [-4.83, 9.04, 27.08], [-0.95, 1.17, 6.81], [-2.86, 2.67, 7.06], [-0.96, 6.39, 8.02], [-2.86, 6.57, 8.31], [-0.95, 4.56, 7.97], [-2.86, 2.52, 9.37], [2.85, 7.14, 9.83], [0.95, 7.36, 10.1], [-0.95, 3.82, 10.22], [-2.86, 5.47, 10.82], [0.95, 7.72, 11.99], [-2.86, 5.73, 12.62], [-2.86, 3.81, 12.9], [-0.95, 5.81, 13.02], [0.95, 8.76, 13.58], [-0.95, 1.92, 14.05], [0.95, 6.68, 14.49], [-0.95, 6.42, 14.96], [-2.86, 2.79, 15.52], [-0.95, 4.78, 15.64], [-0.95, 2.87, 15.92], [-0.95, 0.89, 16.55], [-0.95, 3.15, 17.72], [-2.86, 4.88, 17.97], [-0.95, 1.28, 18.5], [0.95, 8.07, 18.79], [-0.95, 6.07, 18.99], [-2.86, 4.05, 20.16], [-0.95, 2.05, 20.36], [0.95, 8.84, 20.65], [-0.95, 5.24, 21.18], [0.95, 6.97, 21.43], [-2.88, 2.63, 22.62], [0.93, 7.26, 23.22], [-2.89, 5.32, 23.53], [2.85, 7.28, 23.58], [-2.86, 3.71, 24.21], [-0.94, 3.52, 24.59], [0.94, 8.11, 25.1], [-0.96, 1.2, 25.52], [-2.84, 4.21, 26.18], [-0.98, 6.2, 26.36], [-0.88, 4.24, 26.49], [-0.91, 2.37, 26.91], [-2.29, 3.94, 46.93], [-1.74, 6.31, 46.11], [-2.28, 3.98, 45.42], [-1.75, 6.31, 43.56], [-2.29, 3.96, 42.8], [-1.74, 6.33, 42.06], [-2.29, 3.97, 40.24], [-1.74, 6.33, 39.49], [-2.29, 3.97, 38.73], [-1.74, 6.33, 36.91], [-2.29, 3.97, 36.16], [-1.74, 6.33, 35.41], [-2.29, 3.97, 33.58], [-1.79, 6.2, 32.76], [-2.34, 3.62, 32.13], [-1.52, 6.03, 30.45], [-2.3, 3.92, 29.76], [-1.87, 6.34, 29.06], [-3.92, 6.76, 46.93], [-3.37, 9.13, 46.11], [-3.91, 6.8, 45.42], [-3.38, 9.13, 43.56], [-3.92, 6.79, 42.8], [-3.38, 9.15, 42.06], [-3.92, 6.8, 40.24], [-3.37, 9.15, 39.49], [-3.92, 6.8, 38.73], [-3.38, 9.15, 36.91], [-3.92, 6.8, 36.16], [-3.38, 9.15, 35.41], [-3.92, 6.8, 33.58], [-3.44, 8.92, 32.73], [-4.02, 6.4, 32.14], [-3.55, 8.38, 30.39], [-3.85, 7.08, 28.4], [-3.27, 9.29, 29.23], [-1.2, 8.65, 46.93], [-4.46, 4.43, 46.11], [-1.19, 8.68, 45.42], [-4.47, 4.43, 43.56], [-1.2, 8.67, 42.8], [-4.46, 4.44, 42.06], [-1.2, 8.68, 40.24], [-4.46, 4.45, 39.49], [-1.2, 8.68, 38.73], [-4.46, 4.44, 36.91], [-1.2, 8.68, 36.16], [-4.46, 4.44, 35.41], [-1.2, 8.68, 33.58], [-4.49, 4.31, 33.04], [-1.22, 8.44, 32.12], [-4.54, 4.12, 29.85], [-1.25, 8.43, 29.74], [-4.51, 4.74, 28.52], [-5.55, 9.59, 46.93], [2.61, 5.37, 46.11], [-5.55, 9.62, 45.42], [2.6, 5.37, 43.56], [-5.56, 9.61, 42.8], [2.61, 5.39, 42.06], [-5.55, 9.62, 40.24], [2.61, 5.39, 39.49], [-5.55, 9.62, 38.73], [2.61, 5.39, 36.91], [-5.55, 9.62, 36.16], [2.61, 5.39, 35.41], [-5.55, 9.62, 33.58], [2.59, 5.24, 32.96], [-5.71, 9.34, 32.12], [2.54, 4.86, 30.06], [-5.54, 9.27, 29.68], [2.67, 5.2, 28.6], [-2.83, 11.47, 46.93], [-6.09, 7.25, 46.11], [-2.83, 11.5, 45.42], [-6.1, 7.25, 43.56], [-2.84, 11.49, 42.8], [-6.1, 7.27, 42.06], [-2.83, 11.5, 40.24], [-6.09, 7.27, 39.49], [-2.83, 11.5, 38.73], [-6.1, 7.27, 36.91], [-2.83, 11.5, 36.16], [-6.1, 7.27, 35.41], [-2.83, 11.5, 33.58], [-6.15, 7.11, 32.72], [-2.88, 11.14, 32.13], [-6.68, 7.28, 30.29], [-2.82, 11.59, 29.76], [-6.09, 7.11, 28.93], [0.43, 5.82, 46.93], [0.98, 8.19, 46.11], [0.44, 5.86, 45.42], [0.97, 8.19, 43.56], [0.43, 5.85, 42.8], [0.98, 8.21, 42.06], [0.43, 5.86, 40.24], [0.98, 8.21, 39.49], [0.43, 5.86, 38.73], [0.98, 8.21, 36.91], [0.43, 5.86, 36.16], [0.98, 8.21, 35.41], [0.43, 5.86, 33.58], [0.97, 8.03, 32.77], [0.4, 5.45, 32.14], [1.32, 8.03, 30.31], [0.56, 5.9, 29.65], [0.84, 8.15, 28.9], [-0.66, 1.12, 46.93], [-0.11, 3.49, 46.11], [-0.65, 1.16, 45.42], [-0.12, 3.49, 43.56], [-0.66, 1.14, 42.8], [-0.11, 3.5, 42.06], [-0.66, 1.15, 40.24], [-0.11, 3.5, 39.49], [-0.66, 1.15, 38.73], [-0.11, 3.5, 36.91], [-0.65, 1.15, 36.16], [-0.11, 3.5, 35.41], [-0.66, 1.15, 33.58], [-0.15, 3.36, 33.07], [-0.75, 0.76, 32.15], [-0.12, 3.28, 29.33], [-0.74, 1.02, 28.71], [-0.48, 4.31, 28.38]], "largest_force_eV_per_A": 0.019}, "run_times": ["structure search with the learned potential PET-MAD and D3 (258 atoms): 785 s on 16 vCPUs (AMD EPYC).", "r²SCAN+rVV10 potentials and edges of a bulk crystal in our DFT code, 2 runs (3 to 22 atoms): 4 to 18 s each on 16 vCPUs (AMD EPYC).", "HSE06 band edges of a bulk crystal in our DFT code (22 atoms): 10 s on 60 vCPUs (AMD EPYC).", "HSE06 band edges of a bulk crystal in our DFT code (3 atoms): 6 s on 16 vCPUs (AMD EPYC).", "r²SCAN+rVV10 relaxation of a slab in our DFT code, 5 runs (126 to 258 atoms): 110 to 806 s each on 16 vCPUs (Intel Xeon).", "r²SCAN+rVV10 single point of a slab in our DFT code, 5 runs (126 to 258 atoms): 124 to 565 s each on 16 vCPUs (Intel Xeon)."]}